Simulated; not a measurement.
{"series": "Selective deposition: Ru(dmbd)(CO)₃ [tricarbonyl(2,3-dimethylbutadiene)ruthenium] on a layer of EtOH [ethanol] on each surface", "what_changes": "the surface", "about": "These values are gathered from the members' own records, and the series may have further members that aren't given here. A pair of members is compared in the methods that have both. The methods disagree on it if two put it in opposite orders, each by more than any stated margin, and it's otherwise too close to tell if one is within that margin. Signs are counted likewise. A percentage is null where the mean size is within the margin. Agreement between methods doesn't show that they're right.", "quantities": [{"quantity": "the whole precursor's adsorption energy on the full layer, in eV", "methods_and_checks": ["Plane-wave PAW DFT on slabs in the DFT code. Learned potentials proposed the structures, r²SCAN+rVV10 converged them, and any other method is a single point on those. Energies have no zero-point terms. Each member has the fastest of its searched reactions, by transition-state theory at 250 °C and 10 Pa, so the sort can change along the series. A product can fall back until its by-product leaves, or until a further step uses it up, which is assumed to take a second. An H atom that splits off an arriving molecule on a metal is assumed not to return. The layer is one packing in a small periodic cell, on an ideal slab, and a missing molecule repeats in every cell. A real layer has a range of gaps, and boundaries and dirt, and can spread aside to make room. A co-reactant can also change it, as by hydrolysing a silane's remaining ligands. So these numbers don't say whether a real film grows. No barrier in a layer has been checked against a measurement. Forty cases on layers were searched again, from another seed and with twice the effort. In r²SCAN+rVV10, 76 bound states moved by 0.06 eV on average (5% of the binding), and three were lower by 0.2 to 0.9 eV. 126 reactions' tops moved by 0.15 eV (13% of their mean distance from the gas's level): 12 were lower by 0.2 to 1.3 eV, and 14 higher by 0.2 to 1.0. So the fastest rate at 250 °C moved over a hundredfold on 17 of 75 faces. Both searches share their potentials and their rules for sites, and can miss the same path. These are calculated steps on ideal slabs, and no forecast of whether or where a film grows, even where the methods agree. A rule that we built on such steps called 22 of 50 published cases of selective deposition rightly (44%), where always saying “no selectivity” gets 25."], "members": [{"member": "bare Cu(111)", "r²SCAN+rVV10": -0.48, "rev-vdW-DF2": -0.39, "optB88-vdW": -0.63}, {"member": "bare Ru(0001)", "r²SCAN+rVV10": -0.49, "rev-vdW-DF2": -0.37, "optB88-vdW": -0.6}, {"member": "bare TiN(100)", "r²SCAN+rVV10": -0.44, "rev-vdW-DF2": -0.38, "optB88-vdW": -0.59}], "agreement": {"margin": 0.1, "all methods": {"on_each_member's_sign": {"agree": 3, "disagree": 0}, "on_each_pair's_order": {"agree": 0, "disagree": 0, "too_close_to_tell": 3}}, "rev-vdW-DF2 against r²SCAN+rVV10": {"on_each_member's_sign": {"agree": 3, "disagree": 0}, "on_each_pair's_order": {"agree": 0, "disagree": 0, "too_close_to_tell": 3}, "mean_difference": 0.09, "mean_absolute_difference_as_percent_of_the_mean_size": 19.1, "mean_absolute_difference_in_changes_between_members_as_percent_of_their_mean_size": null}, "optB88-vdW against r²SCAN+rVV10": {"on_each_member's_sign": {"agree": 3, "disagree": 0}, "on_each_pair's_order": {"agree": 0, "disagree": 0, "too_close_to_tell": 3}, "mean_difference": -0.137, "mean_absolute_difference_as_percent_of_the_mean_size": 29.1, "mean_absolute_difference_in_changes_between_members_as_percent_of_their_mean_size": null}}}, {"quantity": "the energy of the fastest reaction's top on the full layer, from the reactants, in eV", "methods_and_checks": ["Plane-wave PAW DFT on slabs in the DFT code. Learned potentials proposed the structures, r²SCAN+rVV10 converged them, and any other method is a single point on those. Energies have no zero-point terms. Each member has the fastest of its searched reactions, by transition-state theory at 250 °C and 10 Pa, so the sort can change along the series. A product can fall back until its by-product leaves, or until a further step uses it up, which is assumed to take a second. An H atom that splits off an arriving molecule on a metal is assumed not to return. The layer is one packing in a small periodic cell, on an ideal slab, and a missing molecule repeats in every cell. A real layer has a range of gaps, and boundaries and dirt, and can spread aside to make room. A co-reactant can also change it, as by hydrolysing a silane's remaining ligands. So these numbers don't say whether a real film grows. No barrier in a layer has been checked against a measurement. Forty cases on layers were searched again, from another seed and with twice the effort. In r²SCAN+rVV10, 76 bound states moved by 0.06 eV on average (5% of the binding), and three were lower by 0.2 to 0.9 eV. 126 reactions' tops moved by 0.15 eV (13% of their mean distance from the gas's level): 12 were lower by 0.2 to 1.3 eV, and 14 higher by 0.2 to 1.0. So the fastest rate at 250 °C moved over a hundredfold on 17 of 75 faces. Both searches share their potentials and their rules for sites, and can miss the same path. These are calculated steps on ideal slabs, and no forecast of whether or where a film grows, even where the methods agree. A rule that we built on such steps called 22 of 50 published cases of selective deposition rightly (44%), where always saying “no selectivity” gets 25."], "members": [{"member": "bare Cu(111)", "note": "Ru(dmbd)(CO)₃ → Ru(dmbd)(CO)₂* + CO*. Somewhere on its path inhibitors have moved across the face, with no barrier calculated for that.", "r²SCAN+rVV10": 1.1, "rev-vdW-DF2": 1.43, "optB88-vdW": 1.04}, {"member": "bare Ru(0001)", "note": "Ru(dmbd)(CO)₃ → Ru(dmbd)(CO)₂* + CO*. Its top is a constrained structure, and no saddle. Somewhere on its path inhibitors have moved across the face, with no barrier calculated for that.", "r²SCAN+rVV10": 0.73, "rev-vdW-DF2": 1.12, "optB88-vdW": 0.7}, {"member": "bare TiN(100)", "note": "Ru(dmbd)(CO)₃ → Ru(dmbd)(CO)₂* + CO*.", "r²SCAN+rVV10": 1.57, "rev-vdW-DF2": 1.8, "optB88-vdW": 1.4}], "agreement": {"margin": 0.1, "all methods": {"on_each_member's_sign": {"agree": 3, "disagree": 0}, "on_each_pair's_order": {"agree": 3, "disagree": 0}}, "rev-vdW-DF2 against r²SCAN+rVV10": {"on_each_member's_sign": {"agree": 3, "disagree": 0}, "on_each_pair's_order": {"agree": 3, "disagree": 0}, "mean_difference": 0.317, "mean_absolute_difference_as_percent_of_the_mean_size": 27.9, "mean_absolute_difference_in_changes_between_members_as_percent_of_their_mean_size": 19.0}, "optB88-vdW against r²SCAN+rVV10": {"on_each_member's_sign": {"agree": 3, "disagree": 0}, "on_each_pair's_order": {"agree": 3, "disagree": 0}, "mean_difference": -0.0867, "mean_absolute_difference_as_percent_of_the_mean_size": 7.6, "mean_absolute_difference_in_changes_between_members_as_percent_of_their_mean_size": 16.7}}}, {"quantity": "the whole precursor's adsorption energy on the layer with one molecule missing, in eV", "methods_and_checks": ["Plane-wave PAW DFT on slabs in the DFT code. Learned potentials proposed the structures, r²SCAN+rVV10 converged them, and any other method is a single point on those. Energies have no zero-point terms. Each member has the fastest of its searched reactions, by transition-state theory at 250 °C and 10 Pa, so the sort can change along the series. A product can fall back until its by-product leaves, or until a further step uses it up, which is assumed to take a second. An H atom that splits off an arriving molecule on a metal is assumed not to return. The layer is one packing in a small periodic cell, on an ideal slab, and a missing molecule repeats in every cell. A real layer has a range of gaps, and boundaries and dirt, and can spread aside to make room. A co-reactant can also change it, as by hydrolysing a silane's remaining ligands. So these numbers don't say whether a real film grows. No barrier in a layer has been checked against a measurement. Forty cases on layers were searched again, from another seed and with twice the effort. In r²SCAN+rVV10, 76 bound states moved by 0.06 eV on average (5% of the binding), and three were lower by 0.2 to 0.9 eV. 126 reactions' tops moved by 0.15 eV (13% of their mean distance from the gas's level): 12 were lower by 0.2 to 1.3 eV, and 14 higher by 0.2 to 1.0. So the fastest rate at 250 °C moved over a hundredfold on 17 of 75 faces. Both searches share their potentials and their rules for sites, and can miss the same path. These are calculated steps on ideal slabs, and no forecast of whether or where a film grows, even where the methods agree. A rule that we built on such steps called 22 of 50 published cases of selective deposition rightly (44%), where always saying “no selectivity” gets 25."], "members": [{"member": "bare Cu(111)", "r²SCAN+rVV10": -0.73, "rev-vdW-DF2": -0.54, "optB88-vdW": -0.83}, {"member": "bare Ru(0001)", "note": "It binds more strongly beyond a barrier to its entry.", "r²SCAN+rVV10": -0.44, "rev-vdW-DF2": -0.33, "optB88-vdW": -0.54}, {"member": "bare TiN(100)", "r²SCAN+rVV10": -0.63, "rev-vdW-DF2": -0.51, "optB88-vdW": -0.78}], "agreement": {"margin": 0.1, "all methods": {"on_each_member's_sign": {"agree": 3, "disagree": 0}, "on_each_pair's_order": {"agree": 2, "disagree": 0, "too_close_to_tell": 1}}, "rev-vdW-DF2 against r²SCAN+rVV10": {"on_each_member's_sign": {"agree": 3, "disagree": 0}, "on_each_pair's_order": {"agree": 2, "disagree": 0, "too_close_to_tell": 1}, "mean_difference": 0.14, "mean_absolute_difference_as_percent_of_the_mean_size": 23.3, "mean_absolute_difference_in_changes_between_members_as_percent_of_their_mean_size": 27.6}, "optB88-vdW against r²SCAN+rVV10": {"on_each_member's_sign": {"agree": 3, "disagree": 0}, "on_each_pair's_order": {"agree": 2, "disagree": 0, "too_close_to_tell": 1}, "mean_difference": -0.117, "mean_absolute_difference_as_percent_of_the_mean_size": 19.4, "mean_absolute_difference_in_changes_between_members_as_percent_of_their_mean_size": 17.2}}}, {"quantity": "the energy of the fastest reaction's top on the layer with one molecule missing, from the reactants, in eV", "methods_and_checks": ["Plane-wave PAW DFT on slabs in the DFT code. Learned potentials proposed the structures, r²SCAN+rVV10 converged them, and any other method is a single point on those. Energies have no zero-point terms. Each member has the fastest of its searched reactions, by transition-state theory at 250 °C and 10 Pa, so the sort can change along the series. A product can fall back until its by-product leaves, or until a further step uses it up, which is assumed to take a second. An H atom that splits off an arriving molecule on a metal is assumed not to return. The layer is one packing in a small periodic cell, on an ideal slab, and a missing molecule repeats in every cell. A real layer has a range of gaps, and boundaries and dirt, and can spread aside to make room. A co-reactant can also change it, as by hydrolysing a silane's remaining ligands. So these numbers don't say whether a real film grows. No barrier in a layer has been checked against a measurement. Forty cases on layers were searched again, from another seed and with twice the effort. In r²SCAN+rVV10, 76 bound states moved by 0.06 eV on average (5% of the binding), and three were lower by 0.2 to 0.9 eV. 126 reactions' tops moved by 0.15 eV (13% of their mean distance from the gas's level): 12 were lower by 0.2 to 1.3 eV, and 14 higher by 0.2 to 1.0. So the fastest rate at 250 °C moved over a hundredfold on 17 of 75 faces. Both searches share their potentials and their rules for sites, and can miss the same path. These are calculated steps on ideal slabs, and no forecast of whether or where a film grows, even where the methods agree. A rule that we built on such steps called 22 of 50 published cases of selective deposition rightly (44%), where always saying “no selectivity” gets 25."], "members": [{"member": "bare Cu(111)", "note": "Ru(dmbd)(CO)₃ → Ru(CO)₃* + dmbd*. Its top is a constrained structure, and no saddle. Somewhere on its path inhibitors have moved across the face, with no barrier calculated for that.", "r²SCAN+rVV10": -0.42, "rev-vdW-DF2": 0.18, "optB88-vdW": -0.1}, {"member": "bare Ru(0001)", "note": "[C₂H₅O]* + Ru(dmbd)(CO)₃ → [C₂H₅O]Ru(dmbd)(CO)₂* + CO, where the inhibitor's group is in square brackets. Its top is a constrained structure, and no saddle.", "r²SCAN+rVV10": 0.57, "rev-vdW-DF2": 1.01, "optB88-vdW": 0.61}, {"member": "bare TiN(100)", "note": "Ru(dmbd)(CO)₃ → Ru(dmbd)(CO)₂* + CO*.", "r²SCAN+rVV10": 1.17, "rev-vdW-DF2": 1.63, "optB88-vdW": 1.17}], "agreement": {"margin": 0.1, "all methods": {"on_each_member's_sign": {"agree": 2, "disagree": 1}, "on_each_pair's_order": {"agree": 3, "disagree": 0}}, "rev-vdW-DF2 against r²SCAN+rVV10": {"on_each_member's_sign": {"agree": 2, "disagree": 1}, "on_each_pair's_order": {"agree": 3, "disagree": 0}, "mean_difference": 0.5, "mean_absolute_difference_as_percent_of_the_mean_size": 69.4, "mean_absolute_difference_in_changes_between_members_as_percent_of_their_mean_size": 10.1}, "optB88-vdW against r²SCAN+rVV10": {"on_each_member's_sign": {"agree": 2, "disagree": 0, "too_close_to_tell": 1}, "on_each_pair's_order": {"agree": 3, "disagree": 0}, "mean_difference": 0.12, "mean_absolute_difference_as_percent_of_the_mean_size": 16.7, "mean_absolute_difference_in_changes_between_members_as_percent_of_their_mean_size": 20.1}}}]}